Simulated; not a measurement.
{"material": "amorphous Ta₄₄Al₂₆Si₂₀Ti₁₀ oxide", "family": "silicate, aluminate and oxynitride glasses", "design": {"Al": 26, "Mg": 0, "Sr": 0, "La": 0, "Y": 0, "Sc": 0, "Ta": 44, "Ti": 10, "nitrogen": 0}, "nominal_atomic_percent": {"Ta": 14.24, "Al": 8.41, "Si": 6.47, "Ti": 3.24, "O": 67.64}, "method": "One small cell of this glass, which a learned potential quenched from the melt. r²SCAN in the DFT code relaxed the atoms without spin, in a cell whose volume the potential had set, and HSE06 was run on the result. A gap lies between a cell's highest filled and lowest empty levels at Γ, so tail and defect states count. The formation energy is from the elements' crystals and O₂ and N₂ molecules, with no correction. The quench is many orders of magnitude faster than any real melt's, and the glass has no hydrogen or pores, so a deposited film may be denser or lighter. This composition may crystallise or unmix when it is really melted.", "check_against_measurements": "None of these values has been checked against measurements.", "atoms_in_the_cell": {"Al": 7, "O": 54, "Si": 5, "Ta": 11, "Ti": 3}, "shows_crystalline_order": false, "formation_energy_ev_per_atom": -2.999, "r2scan_gap_ev": 3.577, "hse06_gap_ev": 4.911, "relaxation": {"converged": true, "steps": 9, "energy_change_ev": -0.231, "largest_force_left_ev_per_angstrom": 0.028}, "structure_from_the_learned_potential": {"cubic_cell_side_angstrom": 10.59, "positions_angstrom": {"Al": [[6.44, 8.123, 10.395], [0.814, 10.051, 2.809], [3.779, 10.238, 1.396], [5.879, 5.248, 0.263], [3.62, 7.504, 0.733], [5.229, 0.627, 5.356], [9.159, 1.809, 9.543]], "O": [[6.824, 4.404, 3.829], [3.541, 9.24, 10.498], [3.072, 7.003, 9.6], [3.314, 8.244, 6.507], [2.388, 5.451, 5.662], [3.59, 3.789, 8.703], [2.871, 1.372, 10.27], [0.736, 8.593, 6.438], [10.445, 0.906, 2.815], [10.072, 4.076, 2.068], [0.482, 8.836, 10.353], [8.086, 7.548, 10.521], [1.027, 5.55, 3.488], [6.725, 8.08, 3.004], [4.484, 6.374, 7.526], [3.677, 0.384, 6.147], [9.291, 3.506, 9.903], [7.326, 4.819, 1.074], [7.413, 3.182, 6.005], [1.508, 4.255, 10.168], [5.337, 6.909, 0.559], [8.07, 2.295, 2.638], [0.106, 0.904, 9.698], [5.189, 4.578, 5.929], [10.15, 6.224, 8.358], [8.742, 6.244, 3.096], [5.588, 8.51, 8.887], [6.529, 0.661, 6.537], [0.941, 0.883, 6.513], [9.241, 8.473, 8.194], [1.966, 10.355, 1.482], [4.73, 3.972, 0.521], [8.704, 1.76, 7.756], [5.345, 2.235, 4.615], [5.305, 9.862, 4.273], [2.331, 3.598, 1.744], [0.197, 3.439, 7.761], [7.854, 1.248, 10.575], [9.149, 1.457, 5.012], [6.137, 2.765, 8.122], [0.51, 3.536, 5.147], [5.024, 0.893, 1.595], [6.22, 5.277, 9.142], [8.715, 8.111, 5.305], [7.998, 10.486, 2.992], [4.187, 8.687, 2.222], [6.601, 9.564, 0.75], [1.811, 9.885, 4.248], [4.671, 7.189, 4.344], [10.495, 6.032, 0.271], [2.461, 6.479, 1.517], [10.186, 8.742, 2.755], [10.369, 5.982, 5.784], [2.364, 9.75, 8.342]], "Si": [[5.217, 8.478, 3.499], [9.003, 1.169, 3.428], [7.173, 1.989, 7.125], [0.901, 5.133, 5.027], [6.151, 3.556, 5.007]], "Ta": [[8.579, 8.066, 3.469], [3.105, 3.229, 0.01], [5.136, 4.426, 7.929], [10.34, 2.268, 6.348], [3.793, 8.24, 8.478], [9.784, 7.551, 9.793], [1.585, 10.412, 10.023], [8.284, 4.411, 2.53], [6.901, 0.626, 1.447], [2.121, 9.949, 6.068], [1.157, 5.122, 1.636]], "Ti": [[3.843, 6.5, 5.81], [10.517, 4.565, 9.228], [9.915, 7.562, 6.697]]}}, "structure_relaxed_by_dft": {"cubic_cell_side_angstrom": 10.59, "positions_angstrom": {"Al": [[6.453, 8.068, 10.384], [0.787, 10.049, 2.824], [3.788, 10.245, 1.354], [5.871, 5.218, 0.301], [3.632, 7.511, 0.757], [5.224, 0.638, 5.379], [9.167, 1.838, 9.527]], "O": [[6.774, 4.405, 3.774], [3.554, 9.208, 10.485], [3.095, 6.983, 9.597], [3.267, 8.248, 6.531], [2.342, 5.491, 5.706], [3.621, 3.791, 8.758], [2.892, 1.344, 10.378], [0.689, 8.564, 6.469], [10.43, 0.909, 2.731], [10.058, 4.096, 2.055], [0.444, 8.869, 10.336], [8.085, 7.47, 10.541], [1.039, 5.562, 3.483], [6.71, 8.091, 3.045], [4.48, 6.387, 7.522], [3.668, 0.344, 6.166], [9.312, 3.549, 9.84], [7.39, 4.798, 1.008], [7.447, 3.179, 5.936], [1.529, 4.224, 10.188], [5.348, 6.889, 0.605], [8.086, 2.337, 2.632], [0.124, 0.932, 9.678], [5.197, 4.587, 5.941], [10.16, 6.218, 8.361], [8.753, 6.216, 3.135], [5.588, 8.476, 8.898], [6.549, 0.669, 6.535], [0.93, 0.907, 6.562], [9.194, 8.425, 8.209], [1.97, 10.292, 1.498], [4.752, 3.916, 0.58], [8.719, 1.803, 7.73], [5.333, 2.239, 4.645], [5.274, 9.895, 4.269], [2.346, 3.591, 1.767], [0.244, 3.469, 7.722], [7.861, 1.286, 10.566], [9.212, 1.454, 4.964], [6.147, 2.813, 8.044], [0.511, 3.53, 5.116], [5.066, 0.864, 1.575], [6.196, 5.297, 9.173], [8.7, 8.142, 5.289], [7.989, 10.502, 2.97], [4.189, 8.7, 2.224], [6.669, 9.55, 0.696], [1.76, 9.924, 4.303], [4.62, 7.232, 4.369], [10.55, 6.051, 0.264], [2.464, 6.45, 1.471], [10.166, 8.746, 2.777], [10.312, 5.966, 5.762], [2.339, 9.769, 8.381]], "Si": [[5.205, 8.499, 3.521], [9.006, 1.189, 3.378], [7.192, 2.014, 7.073], [0.882, 5.145, 5.028], [6.14, 3.575, 4.993]], "Ta": [[8.573, 8.032, 3.474], [3.117, 3.202, 0.055], [5.13, 4.449, 7.953], [10.342, 2.283, 6.323], [3.797, 8.226, 8.5], [9.771, 7.527, 9.789], [1.557, 10.398, 10.045], [8.271, 4.41, 2.518], [6.927, 0.589, 1.423], [2.099, 9.961, 6.113], [1.153, 5.112, 1.637]], "Ti": [[3.819, 6.512, 5.82], [10.58, 4.559, 9.193], [9.888, 7.55, 6.69]]}}, "run_times": ["a learned potential's quench at 7 K/ps in LAMMPS, 4 melts to a run, 4 runs (398 to 399 atoms): 3,572 to 4,182 s each on 4 vCPUs (AMD EPYC).", "a learned potential's quench of 6 small cells in LAMMPS (80 atoms): 170 s on 4 vCPUs (AMD EPYC).", "r²SCAN relaxation, 6 runs (78 to 81 atoms): 54 to 126 s each on 16 vCPUs (Intel Xeon).", "r²SCAN single point, 6 runs (78 to 81 atoms): 8 to 20 s each on 16 vCPUs (AMD EPYC, Intel Xeon).", "HSE06 single point, 6 runs (78 to 81 atoms): 25 to 41 s each on 16 vCPUs (Intel Xeon)."]}